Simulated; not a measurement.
{"formula": "La3IrAu", "space_group": "Pnma", "property": "Bader charges", "method": {"name": "r²SCAN, with Bader's analysis of the density", "program": "our DFT code", "known_error": "In our tests on over 100 crystals, our DFT code's and VASP's mean charges of an element differed by 0.01 e in the median, and by about 0.3 e at most, in perchlorates, where our DFT code's match a calculation with all the electrons."}, "notes": ["Sites are numbered by element in the order of the structure's list, and are given only where an element's atoms differ by 0.05 e or more.", "A Bader charge is not an oxidation state: in a salt it's usually smaller, and in an alloy it also counts how the atoms share the space.", "Our own script averages the atoms' charges, and gives any maximum of the density on a bond between two like atoms of a non-metal or metalloid to those atoms.", "Electrons between the atoms, as in an electride, count as an atom's unless the density has a maximum there.", "The values leave out spin–orbit coupling."], "values": {"mean_charges_e": {"La": 1.26, "Ir": -2.04, "Au": -1.75}, "charges_of_unlike_sites_e": {"La1": 1.25, "La2": 1.32, "La3": 1.22}, "mean_basin_volumes_Å3": {"La": 25.9, "Ir": 33.3, "Au": 37.5}}, "structure": {"cell": {"a": 9.039, "b": 4.274, "c": 15.368}, "sites": [["La", "4c", 0.0134, 0.25, 0.1048], ["La", "4c", 0.1699, 0.25, 0.7053], ["La", "4c", 0.354, 0.25, 0.9531], ["Ir", "4c", 0.2943, 0.25, 0.5418], ["Au", "4c", 0.1206, 0.25, 0.3013]], "relaxed_in": "r²SCAN", "starting_structure": "a guess, made by putting other elements into another crystal's structure, and relaxing or resizing it with learned potentials"}, "ground_state": {"method": "r²SCAN", "program": "our DFT code", "energy_above_hull_meV_per_atom": 8, "magnetic_order": "none"}, "run_times": {"this_property": ["Our DFT code, r²SCAN single point with Bader charges (20 atoms, 144 k-points): 55 s on 16 vCPUs (Intel Xeon)."]}}